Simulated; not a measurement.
{"material": "Pm-3m NiAl(110) on Pnma CuSbS₂(001)", "family": "metals on semiconductors and insulators", "design": {"substrate": "CuSbS2", "film": "NiAl", "fit": 1}, "method": "One abrupt interface between two stoichiometric slabs in vacuum, at 0 K, with the film strained to the substrate. Indices are on the axes of each space group's standard setting. Each crystal was relaxed beforehand in r²SCAN+rVV10 in VASP. The learned potential PET-MAD ranked its faces and endings, and with D3 chose the arrangement, and but for magnetic metals and some other magnets set the film's thinning and inner displacements and each slab's far face, which DFT holds as they are. r²SCAN+rVV10 in our DFT code (PAW, 480 eV, dipole correction) relaxed up to 6 Å on each side of the interface, and the same atoms of each slab alone, for up to three pairs of endings. The values are those of the pair with the highest work of separation less the cost of its two cuts, which is the potential's less what the bare slabs gain in DFT. Band edges are those of the unstrained bulk crystals in HSE06, plus any spin–orbit shift from r²SCAN in VASP, lined up by the atoms' potentials in each slab's middle, and followed to the interface along any field there.", "check_against_measurements": {"summary": "The barriers were compared with published measurements on 249 pairs, whatever face was measured and with a pair's two barriers related by its measured gap, and were 0.45 eV off for electrons and 0.53 for holes (root mean square), with the largest misses on wide gaps. Their differences between two substrates under one metal beat predicting none, though for electrons only narrowly without the gaps of over 5 eV, but those between two metals on one substrate didn't: they were 0.44 eV off against 0.38, though 70% of those measured at 0.2 eV or more had the right sign. The works were compared with those of 62 pairs, mostly from liquid drops on ceramics or glass and then raised by 28% (the median by which the solid metals' calculated surface energies exceed their liquids' measured surface tensions), and were 0.76 J/m² too high on average, most of all on nitrides, SiC and diamond, and their differences were worse than predicting none (1.04 against 0.54 J/m²). The dipole is unchecked. Where two metals' barriers were calculated to differ by 0.65 eV or more, the measured difference was typically a third of that, so a ranking of metals is the calculation's, and may not hold in real contacts. The 25 electron barriers that were calculated at 0.6 eV or less, with 1.5 eV or more for holes, were 0.5 eV too low on average. About a fifth of the library was added after this comparison: most of its magnets, ordered alloys and semimetals, every crystal of over 24 atoms, and those with Pr, Nd or a noble gas. Eleven electron barriers with those metals, seven of them Cr's, were then 0.77 eV off, or 0.43 without Cr on BN, which was 2.2 eV too low. Three more were stopped unfinished.", "properties": {"electron barrier": {"bar": "missed, with an error in a change of substrate of 0.63 eV, against a bar of 0.40 and 1.31 for predicting no change", "least_change_taken_as_resolved": "0.65 eV"}, "hole barrier": {"bar": "missed, with an error in a change of substrate of 0.80 eV, against a bar of 0.40 and 1.71 for predicting no change", "least_change_taken_as_resolved": "0.8 eV"}}, "failed": {"a barrier's change between two metals on one substrate": "an error of 0.44 eV, against a bar of 0.40 and 0.38 for predicting no change", "work of separation": "an error in a change of 1.04 J/m², against a bar of 0.45 and 0.54 for predicting no change"}}, "known_limit": "Against measurements of liquid metals on crystals with a gap, this method's works of separation did worse than predicting no change. They are those of ideal, clean faces, and can be many times the measured ones, above all on diamond, SiC and nitrides.", "warnings": ["Nothing tests how far the two crystals would react in time, or whether this interface could be grown. Other faces, endings or oxygen contents can give very different values."], "caution": "Some of these results are doubtful; see the notes after them.", "substrate": {"formula": "CuSbS2", "space_group": "Pnma", "lattice_lengths_A": [6.042, 3.769, 14.415], "face": "(001)", "cells_in_the_ending": 1, "outer_planes_before_relaxing": "CuS, S at 1.2 Å, Sb at 1.7 Å", "on_the_relaxed_bare_face": "each element's outermost atom lies at a depth of 0.0 Å for S, 0.6 Å for Cu and 1.6 Å for Sb", "hse06_gap_eV": 1.64, "r2scan_rvv10_gap_without_spin_orbit_coupling_eV": 1.0, "spin_orbit_coupling_included": true, "bare_ionisation_energy_eV": 5.86, "bare_electron_affinity_eV": 4.22}, "film": {"formula": "NiAl", "space_group": "Pm-3m", "lattice_lengths_A": [2.857, 2.857, 2.857], "face": "(110)", "cells_in_the_ending": 1, "outer_planes_before_relaxing": "NiAl, NiAl at 2.0 Å", "on_the_relaxed_bare_face": "each element's outermost atom lies at a depth of 0.0 Å for Al and 0.2 Å for Ni", "note": "The lattice lengths are the unstrained crystal's, and the bare levels the strained film's.", "bare_work_function_eV": 4.9}, "fit": "8 cells of NiAl(110) on 4 of CuSbS₂(001), with [1-11] along [1-20], in 91.1 Å² and 224 atoms; the film is strained by +2.5% and −3.8% in the plane and −0.6% along its normal", "values": {"electron_barrier_eV": 0.55, "hole_barrier_eV": 1.08, "work_of_separation_J_per_m2": 1.28, "shortest_distance_across_A": 2.22, "interface_dipole_eV": 0.13}, "standard_errors": {}, "definitions": {"electron_barrier_eV": "The substrate's conduction edge less the Fermi level.", "hole_barrier_eV": "The Fermi level less the substrate's valence edge.", "work_of_separation_J_per_m2": "The energy to part the interface into two relaxed slabs, with the film still strained.", "shortest_distance_across_A": "The shortest distance between an atom of the substrate and one of the film.", "interface_dipole_eV": "How far joining raises the film's levels against the substrate's, from where a common vacuum level puts them."}, "search": ["the learned potential PET-MAD, with D3's dispersion, relaxed 32 placings of 2 pairs of endings, and has a work of separation of 1.31 J/m² for this one", "CuSbS₂ ends, before relaxing and in one cell of its face, in CuS, S at 1.2 Å, Sb at 1.7 Å", "NiAl ends, before relaxing and in one cell of its face, in NiAl, NiAl at 2.0 Å"], "other_endings": ["in the same DFT with CuSbS₂ ending in Sb, S at 0.5 Å, CuS at 1.6 Å, which ranks 0.32 J/m² behind: electron barrier 0.64 eV, hole barrier 1.00 eV, dipole +0.80 eV and work of separation 0.95 J/m², with a bare ionisation energy of 5.10 eV for CuSbS₂ and Ni–S nearest across (its joined cell's furthest atom, of Sb, moved 0.49 Å)"], "bonding": "shortest distance across 2.22 Å (Ni–S, the film's atom first); contacts within 1.17 times their covalent radii and 0.7 Å of both atoms' shortest: Ni–S 5.5 per nm² at 2.22–2.52 Å, Al–S 5.5 per nm² at 2.33–2.57 Å, Ni–Cu 8.8 per nm² at 2.38–2.77 Å, Al–Cu 8.8 per nm² at 2.49–2.80 Å", "structure": {"cell_A": [[7.538, 6.042, 0.0], [-7.538, 6.042, 0.0], [0.0, 0.0, 53.76]], "symbols": "S Cu S Sb Sb S Cu S S Cu S Sb Sb S Cu S S Cu S Sb Sb S Cu S S Cu S Sb Sb S Cu S S Cu S Sb Sb S Cu S S Cu S Sb Sb S Cu S S Cu S Sb Sb S Cu S S Cu S Sb Sb S Cu S S Cu S Sb Sb S Cu S S Cu S Sb Sb S Cu S S Cu S Sb Sb S Cu S S Cu S Sb Sb S Cu S S Cu S Sb Sb S Cu S S Cu S Sb Sb S Cu S S Cu S Sb Sb S Cu S S Cu S Sb Sb S Cu S Ni Al Ni Al Ni Al Ni Al Ni Al Ni Al Ni Al Ni Al Ni Al Ni Al Ni Al Ni Al Ni Al Ni Al Ni Al Ni Al Ni Al Ni Al Ni Al Ni Al Ni Al Ni Al Ni Al Ni Al Ni Al Ni Al Ni Al Ni Al Ni Al Ni Al Ni Al Ni Al Ni Al Ni Al Ni Al Ni Al Ni Al Ni Al Ni Al Ni Al Ni Al Ni Al Ni Al Ni Al Ni Al Ni Al Ni Al Ni Al", "substrate_atoms": 128, "positions_from_the_learned_potential_A": [[-2.83, 8.39, 7.28], [4.71, 4.45, 7.95], [6.6, 5.47, 8.37], [-0.94, 7.85, 8.93], [4.71, 4.44, 10.91], [-2.83, 6.83, 11.37], [-0.94, 7.55, 12.43], [-0.94, 9.82, 12.52], [-0.94, 6.8, 14.59], [-0.94, 10.57, 14.67], [-2.83, 9.82, 15.76], [-2.83, 7.41, 16.24], [-0.94, 10.71, 18.07], [-0.94, 8.31, 18.56], [-2.83, 7.56, 19.64], [4.71, 5.28, 19.73], [-2.83, 8.31, 21.79], [4.71, 4.54, 21.88], [6.6, 5.29, 22.96], [-0.94, 7.69, 23.45], [4.71, 4.39, 25.28], [-2.83, 6.79, 25.77], [-0.94, 7.55, 26.85], [-0.94, 9.82, 26.94], [-0.94, 6.8, 29.0], [-0.94, 10.57, 29.09], [-2.83, 9.67, 29.91], [-2.82, 7.25, 30.65], [-0.99, 10.8, 32.59], [-0.9, 8.37, 33.01], [-2.65, 8.28, 34.49], [5.77, 5.86, 34.81], [0.94, 2.34, 7.28], [0.94, 4.45, 7.95], [2.83, 5.47, 8.37], [-4.71, 7.85, 8.93], [0.94, 4.44, 10.91], [0.94, 0.79, 11.37], [-4.71, 7.55, 12.43], [2.83, 3.78, 12.52], [-4.71, 6.8, 14.59], [2.83, 4.53, 14.67], [0.94, 3.77, 15.76], [0.94, 1.37, 16.24], [2.83, 4.67, 18.07], [2.83, 2.27, 18.56], [0.94, 1.52, 19.64], [0.94, 5.28, 19.73], [0.94, 2.26, 21.79], [0.94, 4.54, 21.88], [2.83, 5.29, 22.96], [-4.71, 7.69, 23.45], [0.94, 4.39, 25.28], [-6.6, 6.79, 25.77], [-4.71, 7.55, 26.85], [2.83, 3.78, 26.94], [-4.71, 6.8, 29.0], [2.83, 4.53, 29.09], [0.93, 3.76, 30.15], [0.95, 1.35, 30.7], [3.71, 4.64, 32.05], [-4.4, 8.39, 32.89], [2.07, 3.32, 34.59], [0.99, 5.31, 33.98], [0.94, 8.39, 7.28], [0.94, 10.49, 7.95], [-4.71, 5.47, 8.37], [2.83, 7.85, 8.93], [0.94, 10.48, 10.91], [0.94, 6.83, 11.37], [2.83, 7.55, 12.43], [-4.71, 3.78, 12.52], [2.83, 6.8, 14.59], [-4.71, 4.53, 14.67], [0.94, 9.82, 15.76], [0.94, 7.41, 16.24], [-4.71, 4.67, 18.07], [2.83, 8.31, 18.56], [0.94, 7.56, 19.64], [0.94, 11.33, 19.73], [0.94, 8.31, 21.79], [0.94, 10.58, 21.88], [-4.71, 5.29, 22.96], [2.83, 7.69, 23.45], [0.94, 10.43, 25.28], [0.94, 6.79, 25.77], [2.83, 7.55, 26.85], [-4.71, 3.78, 26.94], [2.83, 6.8, 29.0], [-4.71, 4.53, 29.09], [0.95, 9.82, 30.15], [0.98, 7.44, 30.61], [-4.52, 4.69, 32.74], [2.85, 8.37, 33.33], [0.71, 7.71, 34.47], [-6.04, 5.38, 34.74], [-2.83, 2.34, 7.28], [-2.82, 4.45, 7.95], [-0.94, 5.47, 8.37], [-0.94, 1.81, 8.93], [-2.83, 4.44, 10.91], [4.71, 6.83, 11.37], [-0.94, 1.51, 12.43], [-0.94, 3.78, 12.52], [-0.94, 0.76, 14.59], [-0.94, 4.53, 14.67], [-2.83, 3.77, 15.76], [4.71, 7.41, 16.24], [-0.94, 4.67, 18.07], [-0.94, 2.27, 18.56], [4.71, 7.56, 19.64], [-2.83, 5.28, 19.73], [4.71, 8.31, 21.79], [-2.83, 4.54, 21.88], [-0.94, 5.29, 22.96], [-0.94, 1.65, 23.45], [-2.83, 4.39, 25.28], [4.71, 6.79, 25.77], [-0.94, 1.51, 26.85], [-0.94, 3.78, 26.94], [-0.94, 0.76, 29.0], [-0.94, 4.53, 29.09], [-2.86, 3.81, 30.11], [4.78, 7.48, 30.66], [-0.71, 4.73, 32.26], [-0.92, 2.35, 32.82], [-2.63, 2.18, 34.41], [-2.52, 5.19, 34.27], [-0.66, 9.88, 46.3], [5.94, 6.1, 46.48], [-0.19, 11.76, 44.35], [-2.07, 10.25, 44.4], [-0.66, 9.88, 42.39], [5.94, 6.1, 42.39], [-0.19, 11.78, 40.4], [-2.06, 10.25, 40.39], [-0.65, 9.9, 38.34], [5.91, 6.11, 38.4], [-0.22, 11.79, 36.49], [-2.11, 10.15, 36.32], [-1.6, 6.1, 46.3], [-2.54, 8.37, 46.48], [-1.13, 7.99, 44.35], [-3.01, 6.48, 44.4], [-1.6, 6.1, 42.39], [-2.54, 8.37, 42.39], [-1.13, 8.0, 40.4], [-3.0, 6.47, 40.37], [-1.58, 6.1, 38.33], [-2.52, 8.35, 38.39], [-1.05, 7.98, 36.43], [-2.99, 6.52, 36.31], [4.05, 4.59, 46.3], [3.11, 6.86, 46.48], [4.52, 6.48, 44.35], [2.64, 4.97, 44.4], [4.05, 4.59, 42.39], [3.11, 6.86, 42.39], [4.53, 6.46, 40.41], [2.64, 4.96, 40.39], [4.09, 4.57, 38.4], [3.12, 6.85, 38.45], [4.43, 6.56, 36.47], [2.65, 4.97, 36.43], [-4.43, 6.86, 46.3], [2.17, 3.08, 46.48], [-3.96, 8.74, 44.35], [-5.84, 7.23, 44.4], [-4.43, 6.86, 42.39], [2.17, 3.08, 42.39], [-3.94, 8.73, 40.4], [-5.84, 7.23, 40.39], [-4.42, 6.86, 38.37], [2.18, 3.07, 38.44], [-3.98, 8.74, 36.49], [-5.83, 7.28, 36.25], [2.17, 9.12, 46.3], [-6.31, 5.35, 46.48], [-4.9, 4.97, 44.35], [0.76, 9.5, 44.4], [2.17, 9.12, 42.39], [-6.31, 5.34, 42.39], [-4.89, 4.97, 40.39], [0.75, 9.51, 40.39], [2.16, 9.15, 38.43], [-6.33, 5.36, 38.42], [-4.88, 4.97, 36.58], [0.8, 9.48, 36.29], [1.23, 5.35, 46.3], [0.29, 7.61, 46.48], [1.7, 7.23, 44.35], [-0.19, 5.72, 44.4], [1.23, 5.34, 42.39], [0.29, 7.61, 42.39], [1.69, 7.24, 40.4], [-0.2, 5.72, 40.39], [1.19, 5.34, 38.4], [0.27, 7.63, 38.43], [1.7, 7.23, 36.61], [-0.14, 5.71, 36.2], [0.29, 1.57, 46.3], [-0.66, 3.84, 46.48], [0.76, 3.46, 44.35], [-1.13, 1.95, 44.4], [0.29, 1.57, 42.39], [-0.66, 3.83, 42.39], [0.74, 3.46, 40.38], [-1.13, 1.95, 40.39], [0.27, 1.55, 38.39], [-0.7, 3.85, 38.37], [0.77, 3.45, 36.58], [-1.08, 2.0, 36.35], [-2.54, 2.33, 46.3], [-3.48, 4.59, 46.48], [-2.07, 4.21, 44.35], [3.58, 8.74, 44.4], [-2.54, 2.32, 42.39], [-3.48, 4.59, 42.39], [-2.07, 4.21, 40.38], [3.59, 8.74, 40.39], [-2.54, 2.33, 38.38], [-3.44, 4.59, 38.38], [-2.12, 4.19, 36.27], [3.5, 8.75, 36.36]], "relaxed_positions_A": [[-2.83, 8.39, 7.28], [4.71, 4.45, 7.95], [6.6, 5.47, 8.37], [-0.94, 7.85, 8.93], [4.71, 4.44, 10.91], [-2.83, 6.83, 11.37], [-0.94, 7.55, 12.43], [-0.94, 9.82, 12.52], [-0.94, 6.8, 14.59], [-0.94, 10.57, 14.67], [-2.83, 9.82, 15.76], [-2.83, 7.41, 16.24], [-0.94, 10.71, 18.07], [-0.94, 8.31, 18.56], [-2.83, 7.56, 19.64], [4.71, 5.28, 19.73], [-2.83, 8.31, 21.79], [4.71, 4.54, 21.88], [6.6, 5.29, 22.96], [-0.94, 7.69, 23.45], [4.71, 4.39, 25.28], [-2.83, 6.79, 25.77], [-0.94, 7.55, 26.85], [-0.94, 9.82, 26.94], [-0.94, 6.8, 29.0], [-0.94, 10.57, 29.09], [-2.83, 9.67, 29.92], [-2.82, 7.26, 30.66], [-0.93, 10.78, 32.62], [-0.91, 8.36, 33.0], [-2.65, 8.29, 34.52], [5.77, 5.83, 34.85], [0.94, 2.34, 7.28], [0.94, 4.45, 7.95], [2.83, 5.47, 8.37], [-4.71, 7.85, 8.93], [0.94, 4.44, 10.91], [0.94, 0.79, 11.37], [-4.71, 7.55, 12.43], [2.83, 3.78, 12.52], [-4.71, 6.8, 14.59], [2.83, 4.53, 14.67], [0.94, 3.77, 15.76], [0.94, 1.37, 16.24], [2.83, 4.67, 18.07], [2.83, 2.27, 18.56], [0.94, 1.52, 19.64], [0.94, 5.28, 19.73], [0.94, 2.26, 21.79], [0.94, 4.54, 21.88], [2.83, 5.29, 22.96], [-4.71, 7.69, 23.45], [0.94, 4.39, 25.28], [-6.6, 6.79, 25.77], [-4.71, 7.55, 26.85], [2.83, 3.78, 26.94], [-4.71, 6.8, 29.0], [2.83, 4.53, 29.09], [0.94, 3.77, 30.14], [0.96, 1.38, 30.69], [3.75, 4.63, 32.06], [-4.41, 8.42, 32.87], [2.1, 3.32, 34.61], [0.95, 5.3, 34.03], [0.94, 8.39, 7.28], [0.94, 10.49, 7.95], [-4.71, 5.47, 8.37], [2.83, 7.85, 8.93], [0.94, 10.48, 10.91], [0.94, 6.83, 11.37], [2.83, 7.55, 12.43], [-4.71, 3.78, 12.52], [2.83, 6.8, 14.59], [-4.71, 4.53, 14.67], [0.94, 9.82, 15.76], [0.94, 7.41, 16.24], [-4.71, 4.67, 18.07], [2.83, 8.31, 18.56], [0.94, 7.56, 19.64], [0.94, 11.33, 19.73], [0.94, 8.31, 21.79], [0.94, 10.58, 21.88], [-4.71, 5.29, 22.96], [2.83, 7.69, 23.45], [0.94, 10.43, 25.28], [0.94, 6.79, 25.77], [2.83, 7.55, 26.85], [-4.71, 3.78, 26.94], [2.83, 6.8, 29.0], [-4.71, 4.53, 29.09], [0.95, 9.83, 30.14], [0.97, 7.45, 30.62], [-4.54, 4.67, 32.77], [2.88, 8.34, 33.27], [0.7, 7.7, 34.48], [-6.06, 5.33, 34.74], [-2.83, 2.34, 7.28], [-2.82, 4.45, 7.95], [-0.94, 5.47, 8.37], [-0.94, 1.81, 8.93], [-2.83, 4.44, 10.91], [4.71, 6.83, 11.37], [-0.94, 1.51, 12.43], [-0.94, 3.78, 12.52], [-0.94, 0.76, 14.59], [-0.94, 4.53, 14.67], [-2.83, 3.77, 15.76], [4.71, 7.41, 16.24], [-0.94, 4.67, 18.07], [-0.94, 2.27, 18.56], [4.71, 7.56, 19.64], [-2.83, 5.28, 19.73], [4.71, 8.31, 21.79], [-2.83, 4.54, 21.88], [-0.94, 5.29, 22.96], [-0.94, 1.65, 23.45], [-2.83, 4.39, 25.28], [4.71, 6.79, 25.77], [-0.94, 1.51, 26.85], [-0.94, 3.78, 26.94], [-0.94, 0.76, 29.0], [-0.94, 4.53, 29.09], [-2.84, 3.81, 30.09], [4.77, 7.51, 30.69], [-0.76, 4.71, 32.32], [-0.94, 2.33, 32.82], [-2.65, 2.14, 34.45], [-2.54, 5.16, 34.31], [-0.66, 9.88, 46.37], [5.93, 6.11, 46.54], [-0.2, 11.77, 44.41], [-2.08, 10.26, 44.47], [-0.67, 9.88, 42.46], [5.93, 6.1, 42.45], [-0.21, 11.77, 40.45], [-2.08, 10.25, 40.44], [-0.66, 9.88, 38.38], [5.9, 6.1, 38.45], [-0.24, 11.79, 36.53], [-2.12, 10.14, 36.36], [-1.61, 6.11, 46.37], [-2.55, 8.37, 46.54], [-1.14, 7.99, 44.41], [-3.02, 6.48, 44.47], [-1.61, 6.1, 42.46], [-2.55, 8.37, 42.45], [-1.14, 8.01, 40.46], [-3.0, 6.47, 40.42], [-1.58, 6.09, 38.33], [-2.53, 8.34, 38.43], [-1.04, 7.96, 36.47], [-3.01, 6.53, 36.36], [4.05, 4.59, 46.37], [3.1, 6.86, 46.54], [4.52, 6.48, 44.41], [2.63, 4.97, 44.47], [4.05, 4.59, 42.46], [3.1, 6.86, 42.45], [4.51, 6.45, 40.46], [2.63, 4.96, 40.44], [4.08, 4.55, 38.42], [3.11, 6.84, 38.49], [4.42, 6.57, 36.48], [2.64, 4.98, 36.47], [-4.43, 6.86, 46.37], [2.16, 3.08, 46.54], [-3.96, 8.75, 44.41], [-5.85, 7.24, 44.47], [-4.43, 6.86, 42.46], [2.16, 3.08, 42.45], [-3.94, 8.72, 40.45], [-5.85, 7.23, 40.44], [-4.44, 6.86, 38.4], [2.16, 3.07, 38.49], [-4.01, 8.74, 36.53], [-5.85, 7.26, 36.3], [2.16, 9.13, 46.37], [-6.32, 5.35, 46.54], [-4.91, 4.97, 44.41], [0.75, 9.5, 44.47], [2.16, 9.12, 42.46], [-6.32, 5.35, 42.45], [-4.89, 4.97, 40.43], [0.75, 9.51, 40.45], [2.15, 9.15, 38.47], [-6.33, 5.36, 38.46], [-4.9, 4.97, 36.6], [0.78, 9.48, 36.33], [1.22, 5.35, 46.37], [0.28, 7.62, 46.54], [1.69, 7.24, 44.41], [-0.2, 5.73, 44.47], [1.22, 5.35, 42.46], [0.28, 7.61, 42.45], [1.69, 7.24, 40.45], [-0.21, 5.73, 40.43], [1.17, 5.33, 38.42], [0.26, 7.62, 38.49], [1.66, 7.22, 36.64], [-0.15, 5.69, 36.24], [0.28, 1.57, 46.37], [-0.66, 3.84, 46.54], [0.75, 3.46, 44.41], [-1.14, 1.95, 44.47], [0.28, 1.57, 42.46], [-0.67, 3.84, 42.45], [0.72, 3.46, 40.43], [-1.15, 1.95, 40.43], [0.26, 1.55, 38.42], [-0.7, 3.84, 38.39], [0.78, 3.43, 36.59], [-1.08, 1.98, 36.39], [-2.55, 2.33, 46.37], [-3.49, 4.6, 46.54], [-2.08, 4.21, 44.41], [3.57, 8.75, 44.47], [-2.55, 2.33, 42.46], [-3.49, 4.59, 42.45], [-2.07, 4.21, 40.43], [3.58, 8.74, 40.44], [-2.55, 2.33, 38.41], [-3.45, 4.59, 38.42], [-2.17, 4.17, 36.27], [3.46, 8.73, 36.41]], "largest_force_eV_per_A": 0.016}, "notes_on_the_results": {"warnings": ["The joined cell has rearranged, moving an atom of Cu in CuSbS₂ by 2.2 Å, and another search could end elsewhere.", "The crystals have begun to react or mix, and the values include that. These atoms have lost at least half of their shortest bonds to their own crystal, and are bonded to the other: 1 S of CuSbS₂ (from Sb to Ni)."]}, "run_times": ["structure search with the learned potential PET-MAD and D3 (224 atoms): 538 s on 16 vCPUs (AMD EPYC).", "r²SCAN+rVV10 potentials and edges of a bulk crystal in our DFT code (16 atoms): 7 s on 16 vCPUs (AMD EPYC).", "HSE06 band edges of a bulk crystal in our DFT code (16 atoms): 11 s on 16 vCPUs (AMD EPYC).", "r²SCAN+rVV10 relaxation of a slab in our DFT code, 5 runs (96 to 224 atoms): 84 to 931 s each on 16 vCPUs (AMD EPYC).", "r²SCAN+rVV10 single point of a slab in our DFT code, 2 runs (224 atoms): 467 to 956 s each on 60 vCPUs (AMD EPYC, Intel Xeon).", "r²SCAN+rVV10 single point of a slab in our DFT code, 3 runs (96 to 128 atoms): 93 to 709 s each on 16 vCPUs (AMD EPYC, Intel Xeon)."]}